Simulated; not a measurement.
{"material": "P6₃/mcm Hf₅Ge₃(0001) on P6₃/mmc InSe(0001)", "family": "metals on semiconductors and insulators", "design": {"substrate": "InSe", "film": "Hf5Ge3", "fit": 1}, "method": "One abrupt interface between two stoichiometric slabs in vacuum, at 0 K, with the film strained to the substrate. Indices are on the axes of each space group's standard setting. Each crystal was relaxed beforehand in r²SCAN+rVV10 in VASP. The learned potential PET-MAD ranked its faces and endings, and with D3 chose the arrangement, and but for magnetic metals and some other magnets set the film's thinning and inner displacements and each slab's far face, which DFT holds as they are. r²SCAN+rVV10 in our DFT code (PAW, 480 eV, dipole correction) relaxed up to 6 Å on each side of the interface, and the same atoms of each slab alone, for up to three pairs of endings. The values are those of the pair with the highest work of separation less the cost of its two cuts, which is the potential's less what the bare slabs gain in DFT. Band edges are those of the unstrained bulk crystals in HSE06, plus any spin–orbit shift from r²SCAN in VASP, lined up by the atoms' potentials in each slab's middle, and followed to the interface along any field there.", "check_against_measurements": {"summary": "The barriers were compared with published measurements on 249 pairs, whatever face was measured and with a pair's two barriers related by its measured gap, and were 0.45 eV off for electrons and 0.53 for holes (root mean square), with the largest misses on wide gaps. Their differences between two substrates under one metal beat predicting none, though for electrons only narrowly without the gaps of over 5 eV, but those between two metals on one substrate didn't: they were 0.44 eV off against 0.38, though 70% of those measured at 0.2 eV or more had the right sign. The works were compared with those of 62 pairs, mostly from liquid drops on ceramics or glass and then raised by 28% (the median by which the solid metals' calculated surface energies exceed their liquids' measured surface tensions), and were 0.76 J/m² too high on average, most of all on nitrides, SiC and diamond, and their differences were worse than predicting none (1.04 against 0.54 J/m²). The dipole is unchecked. Where two metals' barriers were calculated to differ by 0.65 eV or more, the measured difference was typically a third of that, so a ranking of metals is the calculation's, and may not hold in real contacts. The 25 electron barriers that were calculated at 0.6 eV or less, with 1.5 eV or more for holes, were 0.5 eV too low on average. About a fifth of the library was added after this comparison: most of its magnets, ordered alloys and semimetals, every crystal of over 24 atoms, and those with Pr, Nd or a noble gas. Eleven electron barriers with those metals, seven of them Cr's, were then 0.77 eV off, or 0.43 without Cr on BN, which was 2.2 eV too low. Three more were stopped unfinished.", "properties": {"electron barrier": {"bar": "missed, with an error in a change of substrate of 0.63 eV, against a bar of 0.40 and 1.31 for predicting no change", "least_change_taken_as_resolved": "0.65 eV"}, "hole barrier": {"bar": "missed, with an error in a change of substrate of 0.80 eV, against a bar of 0.40 and 1.71 for predicting no change", "least_change_taken_as_resolved": "0.8 eV"}}, "failed": {"a barrier's change between two metals on one substrate": "an error of 0.44 eV, against a bar of 0.40 and 0.38 for predicting no change", "work of separation": "an error in a change of 1.04 J/m², against a bar of 0.45 and 0.54 for predicting no change"}}, "known_limit": "Against measurements of liquid metals on crystals with a gap, this method's works of separation did worse than predicting no change. They are those of ideal, clean faces, and can be many times the measured ones, above all on diamond, SiC and nitrides.", "warnings": ["Nothing tests how far the two crystals would react in time, or whether this interface could be grown. Other faces, endings or oxygen contents can give very different values."], "caution": "Some of these results are doubtful; see the notes after them.", "substrate": {"formula": "InSe", "space_group": "P6_3/mmc", "lattice_lengths_A": [4.026, 4.026, 16.911], "face": "(0001)", "cells_in_the_ending": 1, "outer_planes_before_relaxing": "Se, In at 1.3 Å", "on_the_relaxed_bare_face": "each element's outermost atom lies at a depth of 0.0 Å for Se and 1.3 Å for In", "hse06_gap_eV": 1.12, "r2scan_rvv10_gap_without_spin_orbit_coupling_eV": 0.81, "spin_orbit_coupling_included": true, "bare_ionisation_energy_eV": 5.69, "bare_electron_affinity_eV": 4.57}, "film": {"formula": "Hf5Ge3", "space_group": "P6_3/mcm", "lattice_lengths_A": [7.929, 7.929, 5.502], "face": "(0001)", "cells_in_the_ending": 1, "outer_planes_before_relaxing": "Hf₂, Hf₃Ge₃ at 1.4 Å, Hf₂ at 2.8 Å", "on_the_relaxed_bare_face": "each element's outermost atom lies at a depth of 0.0 Å for Hf and 1.2 Å for Ge", "note": "The lattice lengths are the unstrained crystal's, and the bare levels the strained film's.", "bare_work_function_eV": 3.29}, "fit": "1 cell of Hf₅Ge₃(0001) on 4 of InSe(0001), with [2-1-10] along [11-20], in 56.1 Å² and 88 atoms; the film is strained by +1.5% and +1.5% in the plane and −0.6% along its normal", "values": {"electron_barrier_eV": 0.49, "hole_barrier_eV": 0.64, "work_of_separation_J_per_m2": 2.21, "shortest_distance_across_A": 2.6, "interface_dipole_eV": -1.77}, "standard_errors": {}, "definitions": {"electron_barrier_eV": "The substrate's conduction edge less the Fermi level.", "hole_barrier_eV": "The Fermi level less the substrate's valence edge.", "work_of_separation_J_per_m2": "The energy to part the interface into two relaxed slabs, with the film still strained.", "shortest_distance_across_A": "The shortest distance between an atom of the substrate and one of the film.", "interface_dipole_eV": "How far joining raises the film's levels against the substrate's, from where a common vacuum level puts them."}, "search": ["the learned potential PET-MAD, with D3's dispersion, relaxed 32 placings of 3 pairs of endings, and has a work of separation of 2.13 J/m² for this one", "InSe ends, before relaxing and in one cell of its face, in Se, In at 1.3 Å", "Hf₅Ge₃ ends, before relaxing and in one cell of its face, in Hf₂, Hf₃Ge₃ at 1.4 Å, Hf₂ at 2.8 Å"], "other_endings": ["in the same DFT with Hf₅Ge₃ ending in Hf, Hf₃Ge₃ at 1.4 Å, Hf₂ at 2.8 Å (the cut goes through a plane of Hf₂, and leaves it partly filled, with Hf), which ranks 0.62 J/m² behind: electron barrier 0.59 eV, hole barrier 0.54 eV, dipole −1.81 eV and work of separation 1.63 J/m², with a bare work function of 3.35 eV for Hf₅Ge₃ and Hf–Se nearest across (its joined cell's furthest atom, of Se, moved 1.76 Å; less sure, for a rearranged joined cell)", "in the same DFT with Hf₅Ge₃ ending in Hf₃Ge₃, Hf₂ at 1.4 Å, Hf₃Ge₃ at 2.8 Å, which ranks 1.59 J/m² behind: electron barrier −0.27 eV, hole barrier 1.39 eV, dipole −0.08 eV and work of separation 0.61 J/m², with a bare work function of 4.22 eV for Hf₅Ge₃ and Hf–Se nearest across (its joined cell's furthest atom, of Se, moved 0.25 Å; less sure, for charge in r²SCAN's own bands and a negative barrier)"], "bonding": "shortest distance across 2.60 Å (Hf–Se, the film's atom first); contacts within 1.17 times their covalent radii and 0.7 Å of both atoms' shortest: Hf–Se 21.4 per nm² at 2.60–2.93 Å, Hf–In 1.8 per nm² at 3.00 Å", "structure": {"cell_A": [[8.051, 0.0, 0.0], [-4.026, 6.973, 0.0], [0.0, 0.0, 50.4]], "symbols": "Se In In Se Se In In Se Se In In Se Se In In Se Se In In Se Se In In Se Se In In Se Se In In Se Se In In Se Se In In Se Se In In Se Se In In Se Hf Hf Hf Ge Ge Ge Hf Hf Hf Hf Hf Ge Ge Ge Hf Hf Hf Hf Hf Ge Ge Ge Hf Hf Hf Hf Hf Ge Ge Ge Hf Hf Hf Hf Hf Ge Ge Ge Hf Hf", "substrate_atoms": 48, "positions_from_the_learned_potential_A": [[0.01, 2.33, 7.07], [2.02, 1.17, 8.34], [2.01, 1.16, 11.14], [0.0, 2.32, 12.41], [2.01, 1.16, 15.54], [0.0, 2.32, 16.8], [0.0, 2.32, 19.59], [2.01, 1.16, 20.86], [0.0, 2.32, 23.99], [1.99, 1.17, 25.27], [2.56, 0.99, 28.12], [0.31, 3.81, 29.9], [-2.01, 5.82, 7.07], [0.01, 4.66, 8.34], [0.0, 4.65, 11.14], [-2.01, 5.81, 12.41], [0.0, 4.65, 15.54], [-2.01, 5.81, 16.8], [-2.01, 5.81, 19.59], [0.0, 4.65, 20.86], [-2.01, 5.81, 23.99], [0.01, 4.62, 25.23], [0.02, 5.46, 27.85], [-1.32, 6.87, 30.87], [4.03, 2.33, 7.07], [6.04, 1.17, 8.34], [6.04, 1.16, 11.14], [4.03, 2.32, 12.41], [6.04, 1.16, 15.54], [4.03, 2.32, 16.8], [4.03, 2.32, 19.59], [6.04, 1.16, 20.86], [4.03, 2.32, 23.99], [6.05, 1.16, 25.27], [5.84, 0.89, 28.09], [4.11, 2.77, 29.78], [2.02, 5.82, 7.07], [4.03, 4.66, 8.34], [4.03, 4.65, 11.14], [2.01, 5.81, 12.41], [4.03, 4.65, 15.54], [2.01, 5.81, 16.8], [2.01, 5.81, 19.59], [4.03, 4.65, 20.86], [2.01, 5.81, 23.99], [3.98, 4.66, 25.29], [5.18, 4.92, 27.87], [3.82, 6.7, 29.76], [-3.29, 6.84, 43.2], [3.6, 1.53, 43.21], [-0.43, 5.19, 43.2], [1.74, 6.84, 43.33], [5.1, 4.14, 43.33], [1.08, 2.57, 43.32], [2.64, 4.52, 42.19], [6.66, 2.19, 42.19], [0.63, 6.84, 40.6], [-2.4, 5.08, 40.6], [1.63, 1.62, 40.59], [3.51, 6.84, 40.65], [4.21, 2.6, 40.65], [0.19, 4.11, 40.65], [6.67, 2.19, 39.28], [2.64, 4.52, 39.28], [-3.42, 6.84, 37.88], [3.65, 1.63, 37.88], [-0.37, 5.08, 37.88], [1.73, 6.85, 37.88], [5.11, 4.14, 37.88], [1.07, 2.57, 37.88], [2.64, 4.52, 36.52], [6.66, 2.2, 36.51], [0.64, 6.84, 35.13], [-2.4, 5.08, 35.14], [1.63, 1.61, 35.17], [3.53, 6.84, 35.14], [4.21, 2.58, 35.15], [0.17, 4.13, 35.14], [6.65, 2.19, 33.69], [2.64, 4.52, 33.74], [-3.43, 6.83, 32.43], [3.66, 1.7, 32.45], [-0.36, 5.02, 32.42], [1.73, 6.84, 32.45], [5.11, 4.14, 32.45], [1.07, 2.55, 32.52], [2.6, 4.64, 30.9], [6.56, 2.01, 30.76]], "relaxed_positions_A": [[0.01, 2.33, 7.07], [2.02, 1.17, 8.34], [2.01, 1.16, 11.14], [0.0, 2.32, 12.41], [2.01, 1.16, 15.54], [0.0, 2.32, 16.8], [0.0, 2.32, 19.59], [2.01, 1.16, 20.86], [0.0, 2.32, 23.99], [1.99, 1.17, 25.26], [2.51, 1.12, 28.18], [0.29, 3.85, 29.88], [-2.01, 5.82, 7.07], [0.01, 4.66, 8.34], [0.0, 4.65, 11.14], [-2.01, 5.81, 12.41], [0.0, 4.65, 15.54], [-2.01, 5.81, 16.8], [-2.01, 5.81, 19.59], [0.0, 4.65, 20.86], [-2.01, 5.81, 23.99], [0.01, 4.61, 25.26], [0.03, 5.58, 27.86], [-1.35, 6.85, 30.85], [4.03, 2.33, 7.07], [6.04, 1.17, 8.34], [6.04, 1.16, 11.14], [4.03, 2.32, 12.41], [6.04, 1.16, 15.54], [4.03, 2.32, 16.8], [4.03, 2.32, 19.59], [6.04, 1.16, 20.86], [4.03, 2.32, 23.99], [6.05, 1.16, 25.26], [5.87, 1.05, 28.06], [4.12, 2.81, 29.85], [2.02, 5.82, 7.07], [4.03, 4.66, 8.34], [4.03, 4.65, 11.14], [2.01, 5.81, 12.41], [4.03, 4.65, 15.54], [2.01, 5.81, 16.8], [2.01, 5.81, 19.59], [4.03, 4.65, 20.86], [2.01, 5.81, 23.99], [3.98, 4.65, 25.28], [5.15, 5.09, 27.87], [3.69, 6.66, 29.83], [-3.28, 6.83, 43.24], [3.61, 1.52, 43.25], [-0.42, 5.18, 43.25], [1.75, 6.83, 43.37], [5.12, 4.13, 43.37], [1.09, 2.56, 43.37], [2.65, 4.51, 42.24], [6.68, 2.18, 42.24], [0.64, 6.83, 40.64], [-2.39, 5.08, 40.64], [1.64, 1.61, 40.64], [3.53, 6.83, 40.69], [4.22, 2.59, 40.69], [0.2, 4.1, 40.69], [6.68, 2.18, 39.33], [2.65, 4.51, 39.33], [-3.41, 6.83, 37.93], [3.66, 1.62, 37.93], [-0.36, 5.08, 37.93], [1.74, 6.84, 37.93], [5.12, 4.13, 37.93], [1.09, 2.56, 37.93], [2.65, 4.51, 36.56], [6.67, 2.19, 36.56], [0.67, 6.83, 35.19], [-2.37, 5.1, 35.2], [1.63, 1.61, 35.22], [3.54, 6.84, 35.2], [4.23, 2.58, 35.19], [0.18, 4.12, 35.2], [6.68, 2.18, 33.72], [2.64, 4.52, 33.79], [-3.42, 6.84, 32.48], [3.65, 1.64, 32.5], [-0.37, 5.04, 32.46], [1.73, 6.84, 32.53], [5.1, 4.11, 32.5], [1.1, 2.56, 32.57], [2.56, 4.58, 30.99], [6.55, 2.04, 30.8]], "largest_force_eV_per_A": 0.024}, "notes_on_the_results": {"warnings": ["The joined cell has rearranged, moving an atom of Se in InSe by 2.0 Å, and another search could end elsewhere.", "The crystals have begun to react or mix, and the values include that. These atoms have lost at least half of their shortest bonds to their own crystal, and are bonded to the other: 2 Se of InSe (from In to Hf)."]}, "run_times": ["structure search with the learned potential PET-MAD and D3 (88 atoms): 283 s on 16 vCPUs (AMD EPYC).", "r²SCAN+rVV10 potentials and edges of a bulk crystal in our DFT code (8 atoms): 8 s on 16 vCPUs (Intel Xeon).", "HSE06 band edges of a bulk crystal in our DFT code (8 atoms): 14 s on 16 vCPUs (Intel Xeon).", "r²SCAN+rVV10 relaxation of a slab in our DFT code, 7 runs (40 to 88 atoms): 19 to 281 s each on 16 vCPUs (AMD EPYC).", "r²SCAN+rVV10 single point of a slab in our DFT code, 3 runs (88 atoms): 207 to 239 s each on 60 vCPUs (AMD EPYC, Intel Xeon).", "r²SCAN+rVV10 single point of a slab in our DFT code, 4 runs (40 to 48 atoms): 99 to 141 s each on 16 vCPUs (AMD EPYC, Intel Xeon)."]}